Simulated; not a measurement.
{"formula": "SbP5O14", "space_group": "Pnma", "property": "orbital make-up of the electronic states", "method": {"name": "r²SCAN, with Löwdin's projections of the states", "program": "our DFT code", "known_error": "In our tests on 61 crystals, our DFT code and VASP agreed within 0.05 eV on a centre and 1 point on a share nine times in ten, but another choice of orbitals often changes a share by 10 to 60% of itself, and typically moves a centre by 0.1 eV, or by 0.3 for an early metal's d and 0.7 for a metal's p."}, "notes": ["Our DFT code projects the states on free atoms' orbitals, made orthogonal by Löwdin's method, and our own script averages over energy, so counts and shares are approximate.", "A shell's centre is the mean energy of the middle 80% of its filled states, over all its element's atoms, and its marks are the means around their 10% and 90% points. Its count includes its share of the bonds, so a formally empty shell has one too.", "Energies are from the valence-band top, and states are counted down to −12 eV, or −17 for Sb 5s. A shell may have gaps between its marks, so its centre is a mean and needn't be a level. Weight in a distant band can pull a mark far out, and the centre too.", "The shares of the highest filled and the lowest empty state are means over any states that are degenerate with them. Those within 0.3 eV can differ, since a flatter band nearby can outweigh that state.", "The rest of the states lies in shells that aren't named, such as most elements' outer s, or in no orbital, as between the atoms.", "These states are calculated without spin–orbit coupling, which would split Sb 5p.", "The remaining notes are on the crystal's structure and ground state.", "The gap in r²SCAN is typically 20 to 30% too narrow, by our tests.", "With spin–orbit coupling a gap in r²SCAN is usually too narrow, so it needn't be nearer the real one than the gap without."], "caution": "Some of these results are doubtful; see the notes after them.", "structure": {"cell": {"a": 8.739, "b": 12.884, "c": 9.117}, "sites": [["Sb", "4c", 0.0207, 0.25, 0.083], ["P", "4c", 0.435, 0.25, 0.0056], ["P", "8d", 0.0029, 0.582, 0.2999], ["P", "8d", 0.248, 0.5652, 0.7721], ["O", "4c", 0.2768, 0.25, 0.9492], ["O", "4c", 0.4707, 0.25, 0.165], ["O", "8d", 0.0059, 0.6305, 0.156], ["O", "8d", 0.0296, 0.1536, 0.5641], ["O", "8d", 0.1248, 0.5026, 0.6755], ["O", "8d", 0.1511, 0.1161, 0.1617], ["O", "8d", 0.1559, 0.526, 0.3491], ["O", "8d", 0.1737, 0.6259, 0.8893]], "relaxed_in": "r²SCAN", "starting_structure": "a guess, made by putting other elements into another crystal's structure, and relaxing or resizing it with learned potentials"}, "values": {"filled_shells": {"Sb 5s": {"electrons_per_atom": 1.8, "centre_eV": -4.8, "lower_mark_eV": -9.5, "upper_mark_eV": -0.1}, "Sb 5p": {"electrons_per_atom": 1.1, "centre_eV": -5.28, "lower_mark_eV": -7.0, "upper_mark_eV": -1.8}, "P 3p": {"electrons_per_atom": 1.1, "centre_eV": -6.13, "lower_mark_eV": -10.1, "upper_mark_eV": -1.9}, "O 2p": {"electrons_per_atom": 4.9, "centre_eV": -3.36, "lower_mark_eV": -7.8, "upper_mark_eV": -0.9}}, "shares_within_0.3_eV_of_the_valence_band_top_percent": {"O 2p": 56, "Sb 5s": 30, "Sb 5p": 3, "P 3p": 2, "the rest": 9}, "shares_within_0.3_eV_of_the_conduction_band_bottom_percent": {"Sb 5p": 62, "O 2p": 9, "P 3p": 4, "Sb 5s": 1, "the rest": 24}, "shares_of_the_highest_filled_state_percent": {"O 2p": 56, "Sb 5s": 30, "Sb 5p": 3, "P 3p": 2, "the rest": 8}, "shares_of_the_lowest_empty_state_percent": {"Sb 5p": 58, "O 2p": 7, "P 3p": 2, "Sb 5s": 1, "the rest": 32}}, "ground_state": {"method": "r²SCAN", "program": "our DFT code", "energy_above_hull_meV_per_atom": 0, "magnetic_order": "none"}, "notes_on_the_results": {"notes": ["What a shell has below the lowest energy that is counted, as in the 2s bands of N, O and F, is left out, so its count can be short. That limit may run through a band here, so the marks and centres of P 3p may depend on it.", "The remaining notes are on the crystal's structure and ground state.", "The ground state's band edges weren't searched for again with spin–orbit coupling, so its gap with that may be too wide."]}, "run_times": {"this_property": ["Our DFT code, r²SCAN single point with density of states (80 atoms, 3×3×3 k-mesh, 210-point k-mesh for the density of states): 2.8 min on 16 vCPUs (AMD EPYC)."]}}